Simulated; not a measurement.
{"formula": "KTlAs2O7", "space_group": "P1", "property": "orbital make-up of the electronic states", "method": {"name": "r²SCAN, with Löwdin's projections of the states", "program": "our DFT code", "known_error": "In our tests on 61 crystals, our DFT code and VASP agreed within 0.05 eV on a centre and 1 point on a share nine times in ten, but another choice of orbitals often changes a share by 10 to 60% of itself, and typically moves a centre by 0.1 eV, or by 0.3 for an early metal's d and 0.7 for a metal's p."}, "notes": ["Our DFT code projects the states on free atoms' orbitals, made orthogonal by Löwdin's method, and our own script averages over energy, so counts and shares are approximate.", "A shell's centre is the mean energy of the middle 80% of its filled states, over all its element's atoms, and its marks are the means around their 10% and 90% points. Its count includes its share of the bonds, so a formally empty shell has one too.", "What a shell has below the lowest energy that is counted, as in the 2s bands of N, O and F, is left out, so its count can be short.", "Energies are from the valence-band top, and states are counted down to −12 eV, or −17 for K 3p, Tl 6s and As 4s. A shell may have gaps between its marks, so its centre is a mean and needn't be a level. Weight in a distant band can pull a mark far out, and the centre too.", "The shares of the highest filled and the lowest empty state are means over any states that are degenerate with them. Those within 0.3 eV can differ, since a flatter band nearby can outweigh that state.", "The rest of the states lies in shells that aren't named, such as most elements' outer s, or in no orbital, as between the atoms. Most metals' empty p shells aren't projected on, so their neighbours' counts and shares take in part of that weight.", "These states are calculated without spin–orbit coupling, which would split Tl 6p.", "The remaining notes are on the crystal's structure and ground state.", "The gap in r²SCAN is typically 20 to 30% too narrow, by our tests."], "caution": "The crystal's structure or ground state is in some doubt; see the notes after the results.", "values": {"filled_shells": {"K 3p": {"electrons_per_atom": 6.0, "centre_eV": -10.99, "lower_mark_eV": -11.1, "upper_mark_eV": -10.8}, "Tl 6s": {"electrons_per_atom": 0.7, "centre_eV": -5.33, "lower_mark_eV": -7.8, "upper_mark_eV": -2.4}, "Tl 6p": {"electrons_per_atom": 0.7, "centre_eV": -3.36, "lower_mark_eV": -6.3, "upper_mark_eV": -1.2}, "As 4s": {"electrons_per_atom": 0.6, "centre_eV": -8.2, "lower_mark_eV": -10.0, "upper_mark_eV": -5.6}, "As 4p": {"electrons_per_atom": 1.2, "centre_eV": -4.27, "lower_mark_eV": -7.2, "upper_mark_eV": -2.1}, "O 2p": {"electrons_per_atom": 5.0, "centre_eV": -2.01, "lower_mark_eV": -6.0, "upper_mark_eV": -0.3}}, "shares_within_0.3_eV_of_the_valence_band_top_percent": {"O 2p": 96, "the rest": 4}, "shares_within_0.3_eV_of_the_conduction_band_bottom_percent": {"Tl 6s": 31, "O 2p": 28, "As 4s": 9, "As 4p": 1, "the rest": 31}, "shares_of_the_highest_filled_state_percent": {"O 2p": 95, "the rest": 4}, "shares_of_the_lowest_empty_state_percent": {"Tl 6s": 29, "O 2p": 26, "As 4s": 10, "the rest": 35}}, "structure": {"cell": {"a": 6.68, "b": 6.755, "c": 8.324, "alpha": 96.32, "beta": 100.41, "gamma": 107.97}, "sites": [["K", "1a", 0, 0, 0], ["K", "1a", 0.1163, 0.9003, 0.5597], ["Tl", "1a", 0.4224, 0.5977, 0.8223], ["Tl", "1a", 0.7049, 0.2196, 0.3777], ["As", "1a", 0.258, 0.3748, 0.403], ["As", "1a", 0.5205, 0.151, 0.931], ["As", "1a", 0.6189, 0.6749, 0.2687], ["As", "1a", 0.8781, 0.4624, 0.7968], ["O", "1a", 0.1266, 0.6287, 0.8924], ["O", "1a", 0.2592, 0.5615, 0.5525], ["O", "1a", 0.3355, 0.2529, 0.8418], ["O", "1a", 0.3519, 0.5009, 0.2429], ["O", "1a", 0.4096, 0.2292, 0.4666], ["O", "1a", 0.4854, 0.1114, 0.1193], ["O", "1a", 0.5086, 0.9402, 0.8], ["O", "1a", 0.6441, 0.719, 0.0789], ["O", "1a", 0.6546, 0.8886, 0.4069], ["O", "1a", 0.7314, 0.6169, 0.7455], ["O", "1a", 0.7921, 0.5583, 0.3519], ["O", "1a", 0.7851, 0.3315, 0.9571], ["O", "1a", 0.8754, 0.2739, 0.6489], ["O", "1a", 1.0113, 0.2078, 0.305]], "relaxed_in": "r²SCAN", "starting_structure": "a guess, made by putting other elements into another crystal's structure, and relaxing or resizing it with learned potentials"}, "ground_state": {"method": "r²SCAN", "program": "our DFT code", "energy_above_hull_meV_per_atom": 0, "magnetic_order": "none"}, "notes_on_the_results": {"notes": ["The highest energy at which K 3p holds most of the states is −10.75 eV, and the next band begins 0.45 eV above that.", "The remaining notes are on the crystal's structure and ground state.", "The crystal's relaxation moved far from the starting structure."]}, "run_times": {"this_property": ["Our DFT code, r²SCAN single point with density of states (22 atoms, 48 k-points, 567-point k-mesh for the density of states): 3.2 min on 16 vCPUs (Intel Xeon)."]}}